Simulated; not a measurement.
{"series": "Wet etching by H₃O⁺ (hydrolysis), with no further water molecules: SiF₃ bound to N", "what_changes": "the group that leaves", "about": "These values are gathered from the members' own records, and the series may have further members that aren't given here. A pair of members is compared in the methods that have both. The methods disagree on it if two put it in opposite orders, each by more than any stated margin, and it's otherwise too close to tell if one is within that margin. Signs are counted likewise. A percentage is null where the mean size is within the margin. Agreement between methods doesn't show that they're right.", "quantities": [{"quantity": "the free-energy barrier at 25 °C, in kJ/mol, as the largest rise from the separate reactants, their complex or an intermediate", "methods_and_checks": ["Each cluster is a free molecule, whose name gives the bond that breaks after a dash, or as atoms 1 and 2 of its SMILES, and one step's rate isn't a film's etch rate. The functionals' values are def2-TZVPD single points by PySCF 2.15.1, in SMD water unless another continuum is named, on B3LYP-D4's structures, which a learned potential proposed, and with B3LYP-D4's vibrations. Any CCSD(T) is Psi4 1.11's DLPNO, with MP2's correction to the basis limit and ωB97M-V's solvation. The separate reactants are the cluster alone, and the etchant with its waters, each at 1 mol/L but for water, which is pure. Every method's barrier is along the path whose top is the lowest found by ωB97M-V, though it may start from a minimum beside that path, and every method's highest free energy is on that same path, which needn't be the lowest by the other methods. These calculations missed their check against measurements. ωB97M-V's barriers are 13 kJ/mol (17%) off on average for molecules in water, and order 49 of 53 clearly different pairs rightly, but its differences are about as far off as the measured ones are large. Against films' etch rates it's 27 kJ/mol (30%) off for Si, Ge and their compounds, and 44 (54%) too low for metals' oxides. It orders only 24 of 35 clear pairs of films rightly, and wrongly makes nitride faster than silica in dilute HF, and Ge slower than Si in H₂O₂.", "The continuum alone hydrates a small ion too weakly, so with few waters the separate reactants lie too high, by tens of kJ/mol where there are none, and the levels above them are too low. The barrier can still be much higher, with so little water to carry a proton or hydrate the group that leaves.", "Water's own path also runs in such a bath, so a barrier above water's doesn't mean that this etchant slows the step."], "members": [{"member": "SiF₃–NHSiH₃", "note": "Associative.", "ωB97M-V": 90.8, "PBE0-D3(BJ)": 91.7, "r²SCAN-D4": 89.7, "LC-ωPBE-D3(BJ)": 97.5, "CCSD(T)": 91.4, "ωB97M-V in C-PCM": 94.7}, {"member": "SiF₃–N(SiH₃)₂", "note": "Associative.", "ωB97M-V": 93.8, "PBE0-D3(BJ)": 95.1, "r²SCAN-D4": 90.0, "LC-ωPBE-D3(BJ)": 98.0, "CCSD(T)": 96.0, "ωB97M-V in C-PCM": 85.5}], "agreement": {"margin": 4.0, "all methods": {"on_each_member's_sign": {"agree": 2, "disagree": 0}, "on_each_pair's_order": {"agree": 0, "disagree": 1}}, "PBE0-D3(BJ) against ωB97M-V": {"on_each_member's_sign": {"agree": 2, "disagree": 0}, "on_each_pair's_order": {"agree": 0, "disagree": 0, "too_close_to_tell": 1}, "mean_difference": 1.1, "mean_absolute_difference_as_percent_of_the_mean_size": 1.2, "mean_absolute_difference_in_changes_between_members_as_percent_of_their_mean_size": null}, "r²SCAN-D4 against ωB97M-V": {"on_each_member's_sign": {"agree": 2, "disagree": 0}, "on_each_pair's_order": {"agree": 0, "disagree": 0, "too_close_to_tell": 1}, "mean_difference": -2.45, "mean_absolute_difference_as_percent_of_the_mean_size": 2.7, "mean_absolute_difference_in_changes_between_members_as_percent_of_their_mean_size": null}, "LC-ωPBE-D3(BJ) against ωB97M-V": {"on_each_member's_sign": {"agree": 2, "disagree": 0}, "on_each_pair's_order": {"agree": 0, "disagree": 0, "too_close_to_tell": 1}, "mean_difference": 5.45, "mean_absolute_difference_as_percent_of_the_mean_size": 5.9, "mean_absolute_difference_in_changes_between_members_as_percent_of_their_mean_size": null}, "CCSD(T) against ωB97M-V": {"on_each_member's_sign": {"agree": 2, "disagree": 0}, "on_each_pair's_order": {"agree": 0, "disagree": 0, "too_close_to_tell": 1}, "mean_difference": 1.4, "mean_absolute_difference_as_percent_of_the_mean_size": 1.5, "mean_absolute_difference_in_changes_between_members_as_percent_of_their_mean_size": null}, "ωB97M-V in C-PCM against ωB97M-V": {"on_each_member's_sign": {"agree": 2, "disagree": 0}, "on_each_pair's_order": {"agree": 0, "disagree": 0, "too_close_to_tell": 1}, "mean_difference": -2.2, "mean_absolute_difference_as_percent_of_the_mean_size": 6.6, "mean_absolute_difference_in_changes_between_members_as_percent_of_their_mean_size": null}}}, {"quantity": "the path's highest free energy above the separate reactants at 25 °C, in kJ/mol", "methods_and_checks": ["Each cluster is a free molecule, whose name gives the bond that breaks after a dash, or as atoms 1 and 2 of its SMILES, and one step's rate isn't a film's etch rate. The functionals' values are def2-TZVPD single points by PySCF 2.15.1, in SMD water unless another continuum is named, on B3LYP-D4's structures, which a learned potential proposed, and with B3LYP-D4's vibrations. Any CCSD(T) is Psi4 1.11's DLPNO, with MP2's correction to the basis limit and ωB97M-V's solvation. The separate reactants are the cluster alone, and the etchant with its waters, each at 1 mol/L but for water, which is pure. Every method's barrier is along the path whose top is the lowest found by ωB97M-V, though it may start from a minimum beside that path, and every method's highest free energy is on that same path, which needn't be the lowest by the other methods. These calculations missed their check against measurements. ωB97M-V's barriers are 13 kJ/mol (17%) off on average for molecules in water, and order 49 of 53 clearly different pairs rightly, but its differences are about as far off as the measured ones are large. Against films' etch rates it's 27 kJ/mol (30%) off for Si, Ge and their compounds, and 44 (54%) too low for metals' oxides. It orders only 24 of 35 clear pairs of films rightly, and wrongly makes nitride faster than silica in dilute HF, and Ge slower than Si in H₂O₂.", "The continuum alone hydrates a small ion too weakly, so with few waters the separate reactants lie too high, by tens of kJ/mol where there are none, and the levels above them are too low. The barrier can still be much higher, with so little water to carry a proton or hydrate the group that leaves.", "Water's own path also runs in such a bath, so a barrier above water's doesn't mean that this etchant slows the step."], "members": [{"member": "SiF₃–NHSiH₃", "ωB97M-V": 76.7, "PBE0-D3(BJ)": 76.5, "r²SCAN-D4": 71.8, "LC-ωPBE-D3(BJ)": 80.6, "CCSD(T)": 79.1, "ωB97M-V in C-PCM": 63.3}, {"member": "SiF₃–N(SiH₃)₂", "ωB97M-V": 93.8, "PBE0-D3(BJ)": 95.1, "r²SCAN-D4": 90.0, "LC-ωPBE-D3(BJ)": 98.0, "CCSD(T)": 96.0, "ωB97M-V in C-PCM": 85.5}], "agreement": {"margin": 4.0, "all methods": {"on_each_member's_sign": {"agree": 2, "disagree": 0}, "on_each_pair's_order": {"agree": 1, "disagree": 0}}, "PBE0-D3(BJ) against ωB97M-V": {"on_each_member's_sign": {"agree": 2, "disagree": 0}, "on_each_pair's_order": {"agree": 1, "disagree": 0}, "mean_difference": 0.55, "mean_absolute_difference_as_percent_of_the_mean_size": 0.9, "mean_absolute_difference_in_changes_between_members_as_percent_of_their_mean_size": 8.8}, "r²SCAN-D4 against ωB97M-V": {"on_each_member's_sign": {"agree": 2, "disagree": 0}, "on_each_pair's_order": {"agree": 1, "disagree": 0}, "mean_difference": -4.35, "mean_absolute_difference_as_percent_of_the_mean_size": 5.1, "mean_absolute_difference_in_changes_between_members_as_percent_of_their_mean_size": 6.4}, "LC-ωPBE-D3(BJ) against ωB97M-V": {"on_each_member's_sign": {"agree": 2, "disagree": 0}, "on_each_pair's_order": {"agree": 1, "disagree": 0}, "mean_difference": 4.05, "mean_absolute_difference_as_percent_of_the_mean_size": 4.8, "mean_absolute_difference_in_changes_between_members_as_percent_of_their_mean_size": 1.8}, "CCSD(T) against ωB97M-V": {"on_each_member's_sign": {"agree": 2, "disagree": 0}, "on_each_pair's_order": {"agree": 1, "disagree": 0}, "mean_difference": 2.3, "mean_absolute_difference_as_percent_of_the_mean_size": 2.7, "mean_absolute_difference_in_changes_between_members_as_percent_of_their_mean_size": 1.2}, "ωB97M-V in C-PCM against ωB97M-V": {"on_each_member's_sign": {"agree": 2, "disagree": 0}, "on_each_pair's_order": {"agree": 1, "disagree": 0}, "mean_difference": -10.9, "mean_absolute_difference_as_percent_of_the_mean_size": 12.7, "mean_absolute_difference_in_changes_between_members_as_percent_of_their_mean_size": 29.8}}}]}